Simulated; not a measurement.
{"reaction": "TiH3F + H2 → TiH4 + HF", "what": "Hydrogenolysis in the gas: one H of H2 takes the place of F on Ti, and that leaves with the other.", "about": "One reaction of two uncharged molecules in the gas. The first is a precursor for atomic layer or chemical vapour deposition, a fragment of one or the product of its earlier exchanges, and the other a co-reactant, etchant, by-product or radical that it may meet. Such reactions run where doses overlap, and are only analogues of those on a surface. The reaction was listed by rule, so the same pair may react faster in another way, and its molecules may never have been made. Each is taken as a monomer, though some, such as BH3 and many of Al's, dimerise. Formulas show which atoms are joined, and no multiple bonds.", "method": {"program": "PySCF 2.15.1, in Gaussian basis sets with density fitting. Elements beyond Kr have scalar-relativistic core potentials, and lighter ones no relativity.", "search": "The learned potential OrbMol-v2 searched each molecule's shapes, conformers and spins. It sought the path from random guesses with the bonds half made, and by drawing the free molecules together, and followed each saddle down on both sides. Isomers of one complex are taken to interconvert freely.", "structures": "The lowest few forms of each molecule and the lowest path's saddles were relaxed in ωB97X-D3(BJ), in def2-TZVP with def2-SVP on C and H. So were that path's intermediates, and the reactants' complex and the deepest one where the potential binds them by over 34 kJ/mol, in one whole spin. That functional also gave the harmonic vibrations (by finite differences), the dipoles, the Mayer bond orders and the Hirshfeld charges, whose free atoms are spherical, spin-restricted Hartree–Fock ones.", "energies": "Single points on those structures in def2-TZVPD, with no counterpoise correction. ωB97M-V is the main method, and each molecule has the spin that is lowest in it. Open shells are unrestricted, and so is a singlet saddle, pair's complex or molecule with a partly filled d shell, where ωB97X-D3(BJ) finds that lower. Those states were tested for stability only in that functional, from which the others start. The d⁰ molecules of Cr, Ru and Os were tested too, unless a doubt says otherwise, but are taken as open shells only where all four functionals prefer that by 8 kJ/mol or more, since exact exchange favours it. Other singlet molecules are restricted and untested. r²SCAN has no exact exchange, and usually puts barriers too low. Spin–orbit coupling is left out, but for the levels of free O, OH and halogen atoms, which are from separate first-order PBE0 runs in our DFT code.", "CCSD(T)": "On restricted Hartree–Fock orbitals with a frozen core, in def2-TZVPP, plus MP2's change on going to def2-QZVPP. It isn't extrapolated to a complete basis. Transition metals' outer s and p shells, and the d shells of Ga to Br and In to I, are correlated in these valence bases with no counterpoise correction, which overbinds their saddles and complexes (by up to 26 kJ/mol, or 39%, in a few tests in MP2).", "thermal_terms": "Ideal gases at 1 bar, of rigid rotors with unscaled harmonic vibrations, each in one conformer. The entropy of modes under about 100 cm⁻¹ is damped by Grimme's formula. All the methods share these terms.", "rates": "Transition-state theory from the free reactants over each saddle, with Eckart's tunnelling. That is in series with their meeting, as hard spheres 5 Å across, and with the products' parting, by detailed balance with such a meeting (or for a single product, with its falling apart at kT/h). They're forward rates, in the limit of high pressure, with any complex in a steady state. An error of 10 kJ/mol changes one eightfold at 300 °C. The shared entropies' error can be tenfold too, and isn't in the spread."}, "known_errors": ["Against measurements on small molecules, ωB97M-V missed three of our five marks. Its reaction enthalpies are off by 7 kJ/mol on average (8%) in 27 cases with no transition metal, which passed, and by 20 (24%) in 14 with one, which missed. Its 16 rates of abstraction are off threefold on average, which passed. Its 12 other rates are off twentyfold, and their changes between like cases by 106%, which missed. The worst are its only two of transition metals: Ti(NMe2)4 with NH3 is ten million times too slow, for no known reason, and Fe(CO)4 with H2, which changes spin, 20,000 times too fast. Its 20 activation energies are off by 7 kJ/mol (42%), which missed. In that order CCSD(T), which lacks that Ti case, is off by 6%, 16%, elevenfold, eightfold and 21%. Four more cases have no calculated rate. Nearly all the rates are of silanes and germanes, and none is of Mo, W, Ru, Rh or Ir, nor of an exchange between centres, a silylation, an addition to an oxo or a transfer of O.", "In 47 random cases with a rate, most of them small, a separate search from other random starts gave one over ten times higher in 1 (2%), by 300,000 times, and over ten times lower in 2.", "DFT refines only the potential's lowest saddle for a stage, unless that fails. "], "molecules": {"TiH3F": {"spin": "singlet", "reacting_bonds": ["Ti–F 1.74 Å, order 1.00"], "dipole_D": 0.71, "symmetry_number": 3}, "H2": {"spin": "singlet", "reacting_bonds": ["H–H 0.76 Å, order 1.00"], "dipole_D": 0.0, "symmetry_number": 2}, "TiH4": {"spin": "singlet", "reacting_bonds": ["Ti–H 1.69 Å, order 0.97"], "dipole_D": 0.0, "symmetry_number": 12}, "HF": {"spin": "singlet", "reacting_bonds": ["H–F 0.93 Å, order 0.97"], "dipole_D": 1.9, "symmetry_number": 1}}, "reaction_enthalpy_at_298_K_kJ_mol": {"ωB97M-V": 231.9, "PW6B95-D3(BJ)": 235.6, "PBE0-D3(BJ)": 231.5, "r²SCAN-D4": 250.5, "CCSD(T)": 234.2, "range": "19.0 kJ/mol, 8% of their mean size", "signs": "agree"}, "of_which_zero_point_kJ_mol": 4.6, "reaction_entropy_at_298_K_J_mol_K": 9.6, "ωB97M-V_reaction_free_energy_at_1_bar_kJ_mol": {"100 °C": 228.3, "200 °C": 227.6, "300 °C": 226.9, "400 °C": 226.2}, "paths": [{"whole_spin": "singlet", "tries": 64, "path": "The lowest found. A lower one may exist.", "stages": [{"no_barrier": "On the potential the free products can fall together into the reactants' complex with no barrier. ωB97X-D3(BJ) single points at 21 places on that approach, from +0 to -253 kJ/mol over those molecules in their lowest spins, show none over 4 kJ/mol, though one between two of them wouldn't show, and that functional and basis tend to bind more than ωB97M-V does."}]}], "rates": {"no_saddle": "The methods enter only by the reaction's free energy, so their agreement says nothing of the rate's error.", "°C": [100, 200, 300, 400], "log10_rate_constant_cm3_per_molecule_and_s": {"ωB97M-V": [-41.2, -34.3, -29.8, -26.7], "PW6B95-D3(BJ)": [-41.7, -34.7, -30.2, -27.0], "PBE0-D3(BJ)": [-41.1, -34.3, -29.8, -26.6], "r²SCAN-D4": [-43.8, -36.4, -31.5, -28.1], "CCSD(T)": [-41.5, -34.6, -30.0, -26.8], "range": [2.7, 2.1, 1.7, 1.5]}, "ωB97M-V_log10_chance_per_collision": [-32.4, -25.6, -21.1, -18.0], "ωB97M-V_limited_at_300_°C_by": "the products' parting, so this is only a ceiling, and the need to line up can make the real rate far lower"}, "run_times": ["search over shapes, conformers and spins, with the learned potential OrbMol-v2, 4 runs (2 to 5 atoms): 12 to 27 s each on 4 vCPUs (AMD EPYC, Intel Xeon).", "ωB97X-D3(BJ) relaxations and vibrations, and single points in four functionals, in PySCF, 4 runs (2 to 5 atoms): 8 to 56 s each on 4 vCPUs (AMD EPYC).", "search for a reaction's path, with the learned potential OrbMol-v2 (7 atoms): 142 s on 16 vCPUs (AMD EPYC).", "ωB97X-D3(BJ) single points along a path, in PySCF (7 atoms): 42 s on 4 vCPUs (AMD EPYC).", "CCSD(T) in a triple-zeta basis, and MP2 in that and a quadruple-zeta one, in PySCF, 4 runs (2 to 5 atoms): 4 to 86 s each on 4 vCPUs (AMD EPYC)."]}